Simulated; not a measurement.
{"material": "Fm-3m MgO(100) on Pm-3m KHgF₃(100)", "family": "junctions of semiconductors and insulators", "design": {"substrate": "KHgF3", "film": "MgO", "fit": 1}, "method": "One abrupt interface between two stoichiometric slabs in vacuum, at 0 K, with the film strained to the substrate. Indices are on the axes of each space group's standard setting. Each crystal was relaxed beforehand in r²SCAN+rVV10 in VASP. The learned potential PET-MAD ranked its faces and endings, and with D3 chose the arrangement, and but for magnetic metals and some other magnets set the film's thinning and inner displacements and each slab's far face, which DFT holds as they are. r²SCAN+rVV10 in our DFT code (PAW, 480 eV, dipole correction) relaxed up to 6 Å on each side of the interface, and the same atoms of each slab alone, for up to three pairs of endings. The values are those of the pair with the highest work of separation less the cost of its two cuts, which is the potential's less what the bare slabs gain in DFT. Band edges are those of the unstrained bulk crystals in HSE06, plus any spin–orbit shift from r²SCAN in VASP, lined up by the atoms' potentials in each slab's middle, and followed to the interface along any field there.", "check_against_measurements": {"summary": "The valence offsets were compared with published measurements on 103 pairs, whatever face was measured, and the conduction offsets on 40, many of them derived from measured gaps. They were 0.91 and 0.93 eV off (root mean square). Half of the valence offsets were within 0.38 eV, but 19 missed by over 1 eV, and the worst by 3.9 eV. Sorted afterwards, those with a face that is said to be made neutral by a partly filled plane, or with a warning of a field, did no better than predicting no change, and those with a gap of over 6 eV were about 1.2 eV off. The work and the dipole are unchecked. About a fifth of the library was added after this comparison: most of its magnets, ordered alloys and semimetals, every crystal of over 24 atoms, and those with Pr, Nd or a noble gas.", "properties": {"valence offset": {"bar": "missed, with a mean error in a change of 0.92 eV, against a bar of 0.35 and 1.76 for predicting no change", "least_change_taken_as_resolved": "0.95 eV"}, "conduction offset": {"bar": "missed, with a mean error in a change of 0.70 eV, against a bar of 0.35 and 1.42 for predicting no change", "least_change_taken_as_resolved": "0.95 eV"}}}, "known_limit": "Our DFT code often warns that a k-mesh, which is shifted off Γ, lacks the crystal's symmetry. For 107 bulk crystals with that warning, the HSE06 gaps were within 0.1 eV of VASP's. Its effect on the slabs is untested.", "warnings": ["Nothing tests how far the two crystals would react in time, or whether this interface could be grown. Other faces, endings or oxygen contents can give very different values."], "caution": "Some of these results are doubtful; see the notes after them.", "substrate": {"formula": "KHgF3", "space_group": "Pm-3m", "lattice_lengths_A": [4.51, 4.51, 4.51], "face": "(100)", "cells_in_the_ending": 1, "outer_planes_before_relaxing": "HgF₂, KF at 2.3 Å", "on_the_relaxed_bare_face": "each element's outermost atom lies at a depth of 0.0 Å for F, 0.1 Å for Hg and 2.4 Å for K", "hse06_gap_eV": 2.17, "r2scan_rvv10_gap_without_spin_orbit_coupling_eV": 1.03, "spin_orbit_coupling_included": true, "bare_ionisation_energy_eV": 6.65, "bare_electron_affinity_eV": 4.48}, "film": {"formula": "MgO", "space_group": "Fm-3m", "lattice_lengths_A": [4.185, 4.185, 4.185], "face": "(100)", "cells_in_the_ending": 1, "outer_planes_before_relaxing": "MgO, MgO at 2.1 Å", "on_the_relaxed_bare_face": "each element's outermost atom lies at a depth of 0.0 Å for O and 0.0 Å for Mg", "note": "The lattice lengths are the unstrained crystal's, and the bare levels the strained film's.", "hse06_gap_eV": 6.69, "r2scan_rvv10_gap_without_spin_orbit_coupling_eV": 5.78, "spin_orbit_coupling_included": false, "bare_ionisation_energy_eV": 6.14, "bare_electron_affinity_eV": -0.56}, "fit": "5 cells of MgO(100) on 2 of KHgF₃(100), with [031] along [011], in 40.7 Å² and 140 atoms; the film is strained by −3.6% and −3.6% in the plane and +2.3% along its normal", "values": {"valence_offset_eV": 0.96, "conduction_offset_eV": 5.48, "work_of_separation_J_per_m2": 0.91, "shortest_distance_across_A": 2.12, "interface_dipole_eV": 0.45, "alignment": "staggered (type II), with the lower conduction edge in KHgF₃ and the higher valence edge in MgO"}, "standard_errors": {"valence_offset_eV": 0.2, "conduction_offset_eV": 0.2, "interface_dipole_eV": 0.2}, "definitions": {"valence_offset_eV": "The film's valence edge less the substrate's.", "conduction_offset_eV": "The film's conduction edge less the substrate's.", "work_of_separation_J_per_m2": "The energy to part the interface into two relaxed slabs, with the film still strained.", "shortest_distance_across_A": "The shortest distance between an atom of the substrate and one of the film.", "interface_dipole_eV": "How far joining raises the film's levels against the substrate's, from where a common vacuum level puts them.", "standard_errors": "Rough allowances for tied endings, a field in a slab, charge in r²SCAN's bands or a semimetal's gap on the k-mesh. They aren't statistical, and leave out the method's own error."}, "search": ["the learned potential PET-MAD, with D3's dispersion, relaxed 32 placings of 2 pairs of endings, and has a work of separation of 1.32 J/m² for this one", "KHgF₃ ends, before relaxing and in one cell of its face, in HgF₂, KF at 2.3 Å", "MgO ends, before relaxing and in one cell of its face, in MgO, MgO at 2.1 Å"], "other_endings": ["in the same DFT with KHgF₃ ending in KF, HgF₂ at 2.3 Å, which ranks 0.45 J/m² behind: valence offset +1.49 eV, conduction offset +6.02 eV, dipole +1.24 eV and work of separation 0.51 J/m², with a bare ionisation energy of 6.39 eV for KHgF₃ and Mg–F nearest across (its joined cell's furthest atom, of F, moved 1.08 Å; less sure, for a field in a slab, charge in r²SCAN's own bands and states deep in a bare slab's gap)"], "bonding": "shortest distance across 2.12 Å (O–Hg, the film's atom first); contacts within 1.17 times their covalent radii and 0.7 Å of both atoms' shortest: O–Hg 2.5 per nm² at 2.12 Å, Mg–F 9.8 per nm² at 2.19–2.26 Å, Mg–Hg 2.5 per nm² at 2.62 Å", "structure": {"cell_A": [[4.51, 4.51, 0.0], [-4.51, 4.51, 0.0], [0.0, 0.0, 53.76]], "symbols": "K F Hg F F K F Hg F F K F Hg F F K F Hg F F K F Hg F F K F Hg F F K F Hg F F K F Hg F F K F Hg F F K F Hg F F Mg O Mg O Mg O Mg O Mg O Mg O Mg O Mg O Mg O Mg O Mg O Mg O Mg O Mg O Mg O Mg O Mg O Mg O Mg O Mg O Mg O Mg O Mg O Mg O Mg O Mg O Mg O Mg O Mg O Mg O Mg O Mg O Mg O Mg O Mg O Mg O Mg O Mg O Mg O Mg O Mg O Mg O Mg O Mg O Mg O", "substrate_atoms": 50, "positions_from_the_learned_potential_A": [[-0.12, 8.71, 7.48], [2.13, 2.97, 7.11], [2.06, 2.16, 9.19], [-0.19, 1.91, 8.87], [-2.76, 4.45, 9.72], [4.23, 4.52, 11.52], [-1.78, 6.75, 11.36], [2.26, 2.26, 13.59], [0.0, 2.26, 13.59], [-2.26, 4.51, 13.59], [0.0, 0.0, 15.84], [2.26, 2.26, 15.84], [2.26, 2.26, 18.1], [0.0, 2.26, 18.1], [-2.26, 4.51, 18.1], [0.0, 0.0, 20.35], [2.26, 2.26, 20.35], [2.26, 2.26, 22.61], [0.0, 2.26, 22.61], [-2.26, 4.51, 22.61], [-0.03, 0.19, 24.65], [1.78, 2.24, 24.89], [2.22, 2.25, 27.05], [-0.05, 3.05, 27.21], [-3.06, 4.49, 27.18], [-0.12, 4.2, 7.48], [-2.38, 2.97, 7.11], [2.06, 6.67, 9.19], [-0.19, 6.42, 8.87], [1.76, 4.45, 9.72], [-0.28, 4.52, 11.52], [-1.78, 2.24, 11.36], [-2.26, 2.26, 13.59], [-0.0, 6.77, 13.59], [2.26, 4.51, 13.59], [0.0, 4.51, 15.84], [-2.26, 2.26, 15.84], [-2.26, 2.26, 18.1], [-0.0, 6.77, 18.1], [2.26, 4.51, 18.1], [0.0, 4.51, 20.35], [-2.26, 2.26, 20.35], [-2.26, 2.26, 22.61], [-0.0, 6.77, 22.61], [2.26, 4.51, 22.61], [0.19, 4.45, 24.66], [2.26, 6.28, 24.9], [2.23, 6.76, 26.99], [-0.05, 6.0, 27.18], [3.01, 4.46, 27.2], [3.13, 4.96, 46.64], [-0.48, 7.66, 46.65], [-0.48, 7.66, 44.5], [3.13, 4.96, 44.48], [0.43, 5.86, 42.37], [-0.48, 7.66, 42.35], [-0.48, 7.66, 40.22], [-3.18, 4.06, 40.22], [3.13, 4.96, 38.08], [-0.48, 7.66, 38.08], [-0.48, 7.66, 35.94], [2.23, 2.25, 35.94], [3.13, 4.96, 33.77], [-0.48, 7.67, 33.84], [-0.45, 7.68, 31.62], [3.12, 4.97, 31.69], [3.15, 4.88, 29.26], [-0.46, 7.64, 29.56], [-3.18, 4.06, 46.64], [2.23, 6.76, 46.65], [2.23, 6.76, 44.5], [-3.18, 4.06, 44.48], [3.13, 4.96, 42.37], [2.23, 6.76, 42.35], [2.23, 6.76, 40.22], [-0.48, 3.15, 40.22], [-3.18, 4.06, 38.08], [2.23, 6.76, 38.08], [2.23, 6.76, 35.94], [0.43, 5.86, 35.94], [-3.18, 4.06, 33.77], [2.23, 6.76, 33.84], [2.23, 6.76, 31.62], [-3.17, 4.05, 31.69], [-3.21, 4.13, 29.26], [2.23, 6.76, 29.22], [2.23, 2.25, 46.64], [-1.38, 4.96, 46.65], [-1.38, 4.96, 44.5], [2.23, 2.25, 44.48], [-0.48, 3.15, 42.37], [-1.38, 4.96, 42.35], [-1.38, 4.96, 40.22], [0.43, 5.86, 40.22], [2.23, 2.25, 38.08], [-1.38, 4.96, 38.08], [-1.38, 4.96, 35.94], [-3.18, 4.06, 35.94], [2.23, 2.25, 33.77], [-1.38, 4.96, 33.84], [-1.37, 4.93, 31.62], [2.23, 2.25, 31.72], [2.23, 2.25, 29.73], [-1.4, 4.94, 29.56], [0.42, 5.86, 46.64], [1.33, 4.06, 46.65], [1.33, 4.06, 44.5], [0.42, 5.86, 44.48], [2.23, 2.25, 42.37], [1.33, 4.06, 42.35], [1.33, 4.06, 40.22], [3.13, 4.96, 40.22], [0.43, 5.86, 38.08], [1.33, 4.06, 38.08], [1.33, 4.06, 35.94], [-0.48, 3.15, 35.94], [0.43, 5.86, 33.77], [1.32, 4.06, 33.84], [1.31, 4.08, 31.62], [0.43, 5.87, 31.69], [0.35, 5.84, 29.26], [1.35, 4.07, 29.56], [-0.48, 3.15, 46.64], [0.42, 1.35, 46.65], [0.42, 1.35, 44.5], [-0.48, 3.15, 44.48], [-3.18, 4.06, 42.37], [0.42, 1.35, 42.35], [0.43, 1.35, 40.22], [2.23, 2.25, 40.22], [-0.48, 3.15, 38.08], [0.43, 1.35, 38.08], [0.43, 1.35, 35.94], [3.13, 4.96, 35.94], [-0.48, 3.15, 33.77], [0.43, 1.35, 33.84], [0.4, 1.34, 31.62], [-0.49, 3.14, 31.69], [-0.41, 3.18, 29.26], [0.41, 1.37, 29.55]], "relaxed_positions_A": [[-0.12, 8.71, 7.48], [2.13, 2.97, 7.11], [2.06, 2.16, 9.19], [-0.19, 1.91, 8.87], [-2.76, 4.45, 9.72], [4.23, 4.52, 11.52], [-1.78, 6.75, 11.36], [2.26, 2.26, 13.59], [0.0, 2.26, 13.59], [-2.26, 4.51, 13.59], [0.0, 0.0, 15.84], [2.26, 2.26, 15.84], [2.26, 2.26, 18.1], [0.0, 2.26, 18.1], [-2.26, 4.51, 18.1], [0.0, 0.0, 20.35], [2.26, 2.26, 20.35], [2.26, 2.26, 22.61], [0.0, 2.26, 22.61], [-2.26, 4.51, 22.61], [-0.01, 0.21, 24.86], [1.9, 2.25, 24.85], [2.25, 2.22, 27.1], [0.03, 2.99, 27.11], [-3.04, 4.54, 27.09], [-0.12, 4.2, 7.48], [-2.38, 2.97, 7.11], [2.06, 6.67, 9.19], [-0.19, 6.42, 8.87], [1.76, 4.45, 9.72], [-0.28, 4.52, 11.52], [-1.78, 2.24, 11.36], [-2.26, 2.26, 13.59], [0.0, 6.77, 13.59], [2.26, 4.51, 13.59], [0.0, 4.51, 15.84], [-2.26, 2.26, 15.84], [-2.26, 2.26, 18.1], [0.0, 6.77, 18.1], [2.26, 4.51, 18.1], [0.0, 4.51, 20.35], [-2.26, 2.26, 20.35], [-2.26, 2.26, 22.61], [0.0, 6.77, 22.61], [2.26, 4.51, 22.61], [0.24, 4.44, 24.87], [2.29, 6.42, 24.88], [2.23, 6.74, 26.96], [-0.08, 5.98, 27.06], [2.98, 4.41, 27.08], [3.13, 4.96, 46.62], [-0.48, 7.66, 46.63], [-0.48, 7.66, 44.49], [3.13, 4.96, 44.47], [0.43, 5.86, 42.35], [-0.48, 7.66, 42.33], [-0.48, 7.66, 40.21], [-3.18, 4.06, 40.21], [3.13, 4.96, 38.06], [-0.48, 7.66, 38.06], [-0.48, 7.66, 35.92], [2.23, 2.25, 35.92], [3.13, 4.95, 33.77], [-0.47, 7.67, 33.77], [-0.45, 7.68, 31.6], [3.12, 4.97, 31.6], [3.16, 4.88, 29.26], [-0.47, 7.64, 29.48], [-3.18, 4.06, 46.62], [2.23, 6.76, 46.63], [2.23, 6.76, 44.49], [-3.18, 4.06, 44.47], [3.13, 4.96, 42.35], [2.23, 6.76, 42.33], [2.23, 6.76, 40.21], [-0.48, 3.15, 40.21], [-3.18, 4.06, 38.06], [2.23, 6.76, 38.06], [2.23, 6.76, 35.92], [0.43, 5.86, 35.92], [-3.18, 4.06, 33.77], [2.23, 6.76, 33.78], [2.23, 6.76, 31.68], [-3.17, 4.04, 31.6], [-3.2, 4.12, 29.26], [2.23, 6.76, 29.08], [2.23, 2.25, 46.62], [-1.38, 4.96, 46.63], [-1.38, 4.96, 44.49], [2.23, 2.25, 44.47], [-0.48, 3.15, 42.35], [-1.38, 4.96, 42.33], [-1.38, 4.96, 40.21], [0.43, 5.86, 40.21], [2.23, 2.25, 38.06], [-1.38, 4.96, 38.06], [-1.38, 4.96, 35.92], [-3.18, 4.06, 35.92], [2.23, 2.25, 33.77], [-1.37, 4.95, 33.77], [-1.36, 4.93, 31.6], [2.23, 2.25, 31.68], [2.23, 2.25, 29.72], [-1.4, 4.95, 29.47], [0.42, 5.86, 46.62], [1.33, 4.06, 46.63], [1.33, 4.06, 44.49], [0.42, 5.86, 44.47], [2.23, 2.25, 42.35], [1.33, 4.06, 42.33], [1.33, 4.06, 40.21], [3.13, 4.96, 40.21], [0.43, 5.86, 38.06], [1.33, 4.06, 38.06], [1.33, 4.06, 35.92], [-0.48, 3.15, 35.92], [0.42, 5.86, 33.77], [1.33, 4.06, 33.77], [1.31, 4.08, 31.6], [0.44, 5.87, 31.6], [0.36, 5.84, 29.28], [1.35, 4.06, 29.49], [-0.48, 3.15, 46.62], [0.42, 1.35, 46.63], [0.42, 1.35, 44.49], [-0.48, 3.15, 44.47], [-3.18, 4.06, 42.35], [0.42, 1.35, 42.33], [0.43, 1.35, 40.21], [2.23, 2.25, 40.21], [-0.48, 3.15, 38.06], [0.43, 1.35, 38.06], [0.43, 1.35, 35.92], [3.13, 4.96, 35.92], [-0.47, 3.15, 33.77], [0.42, 1.35, 33.77], [0.4, 1.34, 31.6], [-0.49, 3.14, 31.6], [-0.4, 3.18, 29.25], [0.42, 1.37, 29.48]], "largest_force_eV_per_A": 0.027}, "notes_on_the_results": {"warnings": ["In r²SCAN's narrower gaps the two crystals' bands overlap, so charge that passes between them may make the offsets too small."]}, "run_times": ["structure search with the learned potential PET-MAD and D3 (140 atoms): 290 s on 16 vCPUs (Intel Xeon).", "r²SCAN+rVV10 potentials and edges of a bulk crystal in our DFT code, 2 runs (2 to 5 atoms): 4 to 6 s each on 16 vCPUs (AMD EPYC, Intel Xeon).", "HSE06 band edges of a bulk crystal in our DFT code, 2 runs (2 to 5 atoms): 4 to 11 s each on 16 vCPUs (AMD EPYC, Intel Xeon).", "r²SCAN+rVV10 relaxation of a slab in our DFT code, 5 runs (50 to 140 atoms): 92 to 1,863 s each on 16 vCPUs (Intel Xeon).", "r²SCAN+rVV10 single point of a slab in our DFT code, 5 runs (50 to 140 atoms): 35 to 637 s each on 16 vCPUs (Intel Xeon)."]}